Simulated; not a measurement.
{"series": "Pairs of C on a site of Si with a defect on a site of C in 4H-SiC, at the charge 0", "what_changes": "the partner", "about": "These values are gathered from the members' own records, and the series may have further members that aren't given here. A pair of members is compared in the methods that have both. The methods disagree on it if two put it in opposite orders, each by more than any stated margin, and it's otherwise too close to tell if one is within that margin. Signs are counted likewise. A percentage is null where the mean size is within the margin. Agreement between methods doesn't show that they're right.", "quantities": [{"quantity": "the relaxation volume, in Å³", "methods_and_checks": ["Plane-wave PAW DFT, from supercells' stresses, with each method on its own lattice. Against measurements, and as a share of their mean size, HSE06 missed the volumes of 12 dopants in Si, Ge, GaAs and diamond by 20% on average, the pressure shifts of 16 levels in Si, Ge, GaAs and InP by 19%, and the traceless dipoles of 6 defects in Si and diamond by 26%, with every clear sign right. Most of those levels' shifts are largely the band's own. No other host was checked, and so no oxide or nitride."], "members": [{"member": "F on a site of C", "HSE06": -2.6, "DD-r²SCAN": -2.4, "r²SCAN": -2.2}, {"member": "N on a site of C", "HSE06": -7.5, "DD-r²SCAN": -7.4, "r²SCAN": -7.4}, {"member": "O on a site of C", "HSE06": -7.8, "DD-r²SCAN": -7.8, "r²SCAN": -7.6}, {"member": "S on a site of C", "HSE06": 1.4, "DD-r²SCAN": 1.7, "r²SCAN": 1.9}, {"member": "Si on a site of C", "HSE06": 4.4, "DD-r²SCAN": 4.8, "r²SCAN": 4.9}], "agreement": {"margin": 0.7, "all methods": {"on_each_member's_sign": {"agree": 5, "disagree": 0}, "on_each_pair's_order": {"agree": 9, "disagree": 0, "too_close_to_tell": 1}}, "DD-r²SCAN against HSE06": {"on_each_member's_sign": {"agree": 5, "disagree": 0}, "on_each_pair's_order": {"agree": 9, "disagree": 0, "too_close_to_tell": 1}, "mean_difference": 0.2, "mean_absolute_difference_as_percent_of_the_mean_size": 4.2, "mean_absolute_difference_in_changes_between_members_as_percent_of_their_mean_size": 3.0}, "r²SCAN against HSE06": {"on_each_member's_sign": {"agree": 5, "disagree": 0}, "on_each_pair's_order": {"agree": 9, "disagree": 0, "too_close_to_tell": 1}, "mean_difference": 0.34, "mean_absolute_difference_as_percent_of_the_mean_size": 7.2, "mean_absolute_difference_in_changes_between_members_as_percent_of_their_mean_size": 3.3}}}]}